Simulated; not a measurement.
{"material": "P-43m Cu₃NbSe₄(110) on Fm-3m Rb₂O(110)", "family": "junctions of semiconductors and insulators", "design": {"substrate": "Rb2O", "film": "Cu3NbSe4", "fit": 1}, "method": "One abrupt interface between two stoichiometric slabs in vacuum, at 0 K, with the film strained to the substrate. Indices are on the axes of each space group's standard setting. Each crystal was relaxed beforehand in r²SCAN+rVV10 in VASP. The learned potential PET-MAD ranked its faces and endings, and with D3 chose the arrangement, and but for magnetic metals and some other magnets set the film's thinning and inner displacements and each slab's far face, which DFT holds as they are. r²SCAN+rVV10 in our DFT code (PAW, 480 eV, dipole correction) relaxed up to 6 Å on each side of the interface, and the same atoms of each slab alone, for up to three pairs of endings. The values are those of the pair with the highest work of separation less the cost of its two cuts, which is the potential's less what the bare slabs gain in DFT. That pair's bare film is then compared, by its shape, with a table, made once beforehand, of the substrates that this library's calculations relaxed for the same cut of its face. Here the most like of them lies clearly above the lowest in a cell that tiles this one, of those with no more paired anions. So the film is also started from that lowest slab, strained to fit, and relaxed and run in the same way as the search's. It ends 0.09 J/m² lower, so the work of separation, the film's bare levels and the dipole are that film's. The field that carries the film's band edges to the interface in the joined cell is still fitted with the search's own film. Band edges are those of the unstrained bulk crystals in HSE06, plus any spin–orbit shift, lined up by the atoms' potentials in each slab's middle, and followed to the interface along any field there. The spin–orbit shifts of Rb₂O and Cu₃NbSe₄ are from r²SCAN in VASP.", "check_against_measurements": {"summary": "The valence offsets were compared with published measurements on 103 pairs, whatever face was measured, and the conduction offsets on 40, many of them derived from measured gaps. They were 0.91 and 0.93 eV off (root mean square). Half of the valence offsets were within 0.38 eV, but 19 missed by over 1 eV, and the worst by 3.9 eV. Sorted afterwards, those with a face that is said to be made neutral by a partly filled plane, or with a warning of a field, did no better than predicting no change, and those with a gap of over 6 eV were about 1.2 eV off. The work and the dipole are unchecked. About a fifth of the library was added after this comparison: most of its magnets, ordered alloys and semimetals, every crystal of over 24 atoms, and those with Pr, Nd or a noble gas.", "properties": {"valence offset": {"bar": "missed, with a mean error in a change of 0.92 eV, against a bar of 0.35 and 1.76 for predicting no change", "least_change_taken_as_resolved": "0.95 eV"}, "conduction offset": {"bar": "missed, with a mean error in a change of 0.70 eV, against a bar of 0.35 and 1.42 for predicting no change", "least_change_taken_as_resolved": "0.95 eV"}}}, "known_limit": "Our DFT code often warns that a k-mesh, which is shifted off Γ, lacks the crystal's symmetry. For 107 bulk crystals with that warning, the HSE06 gaps were within 0.1 eV of VASP's. Its effect on the slabs is untested.", "warnings": ["Nothing tests how far the two crystals would react in time, or whether this interface could be grown. Other faces, endings or oxygen contents can give very different values."], "caution": "Some of these results are doubtful; see the notes after them.", "substrate": {"formula": "Rb2O", "space_group": "Fm-3m", "lattice_lengths_A": [6.706, 6.706, 6.706], "face": "(110)", "cells_in_the_ending": 1, "outer_planes_before_relaxing": "Rb₂O, Rb₂O at 2.4 Å", "on_the_relaxed_bare_face": "each element's outermost atom lies at a depth of 0.0 Å for Rb and 0.3 Å for O", "hse06_gap_eV": 2.75, "r2scan_rvv10_gap_without_spin_orbit_coupling_eV": 1.77, "spin_orbit_coupling_included": true, "bare_ionisation_energy_eV": 3.09, "bare_electron_affinity_eV": 0.34}, "film": {"formula": "Cu3NbSe4", "space_group": "P-43m", "lattice_lengths_A": [5.622, 5.622, 5.622], "face": "(110)", "cells_in_the_ending": 1, "outer_planes_before_relaxing": "CuSe, CuNbSe₂ at 2.0 Å (the cut goes through a plane of Cu₂Se₂, and leaves it partly filled, with CuSe)", "on_the_relaxed_bare_face": "each element's outermost atom lies at a depth of 0.0 Å for Se, 1.8 Å for Nb and 2.0 Å for Cu", "note": "The lattice lengths are the unstrained crystal's, and the bare levels the strained film's.", "hse06_gap_eV": 2.15, "r2scan_rvv10_gap_without_spin_orbit_coupling_eV": 1.51, "spin_orbit_coupling_included": true, "bare_ionisation_energy_eV": 7.02, "bare_electron_affinity_eV": 4.87}, "fit": "2 cells of Cu₃NbSe₄(110) on 3 of Rb₂O(110), with [1-10] along [1-1-2], in 95.4 Å² and 168 atoms; the film is strained by +3.3% and +3.3% in the plane and −1.9% along its normal", "values": {"valence_offset_eV": -1.28, "conduction_offset_eV": -1.87, "work_of_separation_J_per_m2": 1.25, "shortest_distance_across_A": 1.79, "interface_dipole_eV": 2.66, "alignment": "staggered (type II), with the lower conduction edge in Cu₃NbSe₄ and the higher valence edge in Rb₂O"}, "standard_errors": {}, "definitions": {"valence_offset_eV": "The film's valence edge less the substrate's.", "conduction_offset_eV": "The film's conduction edge less the substrate's.", "work_of_separation_J_per_m2": "The energy to part the interface into two relaxed slabs, with the film still strained.", "shortest_distance_across_A": "The shortest distance between an atom of the substrate and one of the film.", "interface_dipole_eV": "How far joining raises the film's levels against the substrate's, from where a common vacuum level puts them."}, "search": ["the learned potential PET-MAD, with D3's dispersion, relaxed 32 placings, and has a work of separation of 1.50 J/m² for this one, against its own bare slabs", "Rb₂O ends, before relaxing and in one cell of its face, in Rb₂O, Rb₂O at 2.4 Å", "Cu₃NbSe₄ ends, before relaxing and in one cell of its face, in CuSe, CuNbSe₂ at 2.0 Å (the cut goes through a plane of Cu₂Se₂, and leaves it partly filled, with CuSe)"], "other_endings": [], "bonding": "shortest distance across 1.79 Å (Cu–O, the film's atom first); contacts within 1.17 times their covalent radii and 0.7 Å of both atoms' shortest: Cu–O 2.1 per nm² at 1.79–1.81 Å, Se–Rb 15.7 per nm² at 3.25–3.95 Å, Cu–Rb 1.0 per nm² at 3.94 Å, Nb–Rb 1.0 per nm² at 4.16 Å", "structure": {"cell_A": [[4.742, 6.706, 0.0], [-9.483, 6.706, 0.0], [0.0, 0.0, 56.0]], "symbols": "Rb Rb O Rb Rb O Rb Rb O Rb Rb O Rb Rb O Rb Rb O Rb Rb O Rb Rb O Rb Rb O Rb Rb O Rb Rb O Rb Rb O Rb Rb O Rb Rb O Rb Rb O Rb Rb O Rb Rb O Rb Rb O Rb Rb O Rb Rb O Rb Rb O Rb Rb O Rb Rb O Rb Rb O Se Cu Cu Nb Se Se Se Cu Cu Se Cu Nb Se Se Se Cu Cu Se Cu Nb Se Se Se Cu Cu Se Cu Nb Se Se Se Cu Cu Se Cu Nb Se Se Se Cu Cu Se Cu Nb Se Se Cu Se Se Cu Cu Nb Se Se Se Cu Cu Se Cu Nb Se Se Se Cu Cu Se Cu Nb Se Se Se Cu Cu Se Cu Nb Se Se Se Cu Cu Se Cu Nb Se Se Se Cu Cu Se Cu Nb Se Se Cu Se", "substrate_atoms": 72, "positions_from_the_learned_potential_A": [[-4.75, 11.67, 7.16], [-4.74, 8.46, 7.16], [-2.38, 10.06, 7.52], [-2.37, 8.37, 9.66], [-7.12, 5.05, 9.65], [-4.75, 6.71, 9.47], [-4.74, 11.74, 12.03], [-4.74, 8.38, 12.03], [-2.37, 10.06, 12.03], [-2.37, 8.38, 14.4], [-7.11, 5.03, 14.4], [-4.74, 6.71, 14.4], [-4.74, 11.74, 16.77], [-4.74, 8.38, 16.77], [-2.37, 10.06, 16.77], [-2.37, 8.38, 19.14], [-7.11, 5.03, 19.14], [-4.74, 6.71, 19.14], [-4.82, 11.66, 21.62], [-5.02, 8.24, 21.79], [-2.72, 9.92, 21.53], [-2.34, 8.46, 23.97], [-6.67, 5.47, 23.32], [-4.29, 6.5, 24.52], [-0.0, 4.96, 7.16], [0.0, 1.75, 7.16], [2.36, 3.35, 7.52], [-7.11, 8.37, 9.66], [2.37, 5.05, 9.65], [4.74, 6.71, 9.47], [0.0, 5.03, 12.03], [-0.0, 1.68, 12.03], [2.37, 3.35, 12.03], [-7.11, 8.38, 14.4], [2.37, 5.03, 14.4], [-0.0, 0.0, 14.4], [-0.0, 5.03, 16.77], [0.0, 1.68, 16.77], [-7.11, 10.06, 16.77], [-7.11, 8.38, 19.14], [2.37, 5.03, 19.14], [-0.0, 0.0, 19.14], [0.08, 5.01, 21.33], [0.26, 1.67, 21.61], [2.45, 3.51, 21.36], [-5.85, 8.34, 25.87], [1.58, 3.85, 24.08], [-7.91, 7.85, 23.96], [-4.75, 4.96, 7.16], [0.0, 8.46, 7.16], [-2.38, 3.35, 7.52], [2.37, 8.37, 9.66], [-2.37, 5.05, 9.65], [-0.01, 6.71, 9.47], [-4.74, 5.03, 12.03], [-0.0, 8.38, 12.03], [-2.37, 3.35, 12.03], [2.37, 8.38, 14.4], [-2.37, 5.03, 14.4], [0.0, 6.71, 14.4], [-4.74, 5.03, 16.77], [0.0, 8.38, 16.77], [-2.37, 3.35, 16.77], [-2.37, 1.68, 19.14], [-2.37, 5.03, 19.14], [0.0, 6.71, 19.14], [-2.81, 5.06, 22.78], [-0.09, 8.63, 21.53], [-2.17, 2.85, 21.5], [2.2, 7.4, 23.63], [-1.39, 5.83, 25.92], [-0.34, 6.44, 23.49], [-1.76, 5.72, 48.84], [-1.71, 7.98, 48.36], [-5.5, 8.1, 46.85], [-3.16, 6.4, 46.91], [-3.15, 8.9, 46.79], [-5.44, 5.65, 46.92], [0.38, 8.93, 44.97], [-4.35, 4.72, 44.97], [-1.91, 8.0, 44.91], [-2.02, 5.55, 44.91], [-3.16, 11.43, 43.0], [-0.8, 9.76, 42.99], [-5.55, 5.5, 43.0], [-3.11, 8.95, 43.0], [-1.99, 5.58, 41.08], [-1.94, 8.06, 41.05], [-4.31, 4.7, 41.05], [0.38, 8.93, 41.01], [-5.54, 8.08, 39.1], [-3.17, 6.41, 39.1], [-3.18, 8.86, 39.1], [-5.48, 5.6, 39.1], [0.38, 8.93, 37.18], [-4.31, 4.7, 37.15], [-1.94, 8.06, 37.15], [-1.99, 5.58, 37.12], [-3.16, 11.43, 35.2], [-0.8, 9.76, 35.2], [-5.55, 5.5, 35.2], [-3.11, 8.95, 35.2], [-1.99, 5.58, 33.28], [-1.94, 8.06, 33.25], [-4.31, 4.7, 33.25], [0.38, 8.93, 33.22], [-5.54, 8.08, 31.3], [-3.17, 6.41, 31.3], [-3.18, 8.86, 31.3], [-5.48, 5.6, 31.3], [0.51, 8.93, 29.38], [-4.27, 4.65, 29.46], [-1.8, 8.04, 29.42], [-1.97, 5.55, 29.33], [-3.25, 11.23, 27.54], [-0.71, 9.85, 27.46], [-5.77, 5.55, 27.72], [-2.92, 8.83, 27.41], [-4.6, 5.16, 25.72], [0.67, 9.54, 25.47], [-6.5, 9.08, 48.84], [3.03, 4.63, 48.36], [-0.76, 4.75, 46.85], [1.59, 3.04, 46.91], [1.59, 5.55, 46.79], [-0.7, 2.3, 46.92], [-4.36, 12.28, 44.97], [0.39, 1.36, 44.97], [2.83, 4.65, 44.91], [-6.77, 8.9, 44.91], [1.58, 8.08, 43.0], [3.95, 6.41, 42.99], [-0.8, 2.15, 43.0], [1.63, 5.6, 43.0], [-6.73, 8.93, 41.08], [2.8, 4.7, 41.05], [0.43, 1.35, 41.05], [-4.36, 12.29, 41.01], [-0.79, 4.72, 39.1], [1.58, 3.05, 39.1], [1.57, 5.5, 39.1], [-0.74, 2.25, 39.1], [-4.36, 12.29, 37.18], [0.43, 1.35, 37.15], [2.8, 4.7, 37.15], [-6.73, 8.93, 37.12], [1.58, 8.08, 35.2], [3.95, 6.41, 35.2], [-0.8, 2.15, 35.2], [1.63, 5.6, 35.2], [-6.73, 8.93, 33.28], [2.8, 4.7, 33.25], [0.43, 1.35, 33.25], [-4.36, 12.29, 33.22], [-0.79, 4.72, 31.3], [1.58, 3.05, 31.3], [1.57, 5.5, 31.3], [-0.74, 2.25, 31.3], [-4.45, 12.25, 29.39], [0.42, 1.33, 29.29], [2.72, 4.72, 29.35], [-6.74, 8.93, 29.3], [1.74, 8.21, 27.37], [3.91, 6.24, 27.33], [-0.58, 1.98, 27.08], [1.56, 5.72, 27.42], [0.47, 0.75, 25.33], [-4.56, 11.73, 25.45]], "relaxed_positions_A": [[-4.75, 11.67, 7.16], [-4.74, 8.46, 7.16], [-2.38, 10.06, 7.52], [-2.37, 8.37, 9.66], [-7.12, 5.05, 9.65], [-4.75, 6.71, 9.47], [-4.74, 11.74, 12.03], [-4.74, 8.38, 12.03], [-2.37, 10.06, 12.03], [-2.37, 8.38, 14.4], [-7.11, 5.03, 14.4], [-4.74, 6.71, 14.4], [-4.74, 11.74, 16.77], [-4.74, 8.38, 16.77], [-2.37, 10.06, 16.77], [-2.37, 8.38, 19.14], [-7.11, 5.03, 19.14], [-4.74, 6.71, 19.14], [-4.82, 11.68, 21.58], [-4.99, 8.27, 21.69], [-2.7, 9.94, 21.6], [-2.33, 8.44, 23.93], [-6.64, 5.46, 23.26], [-4.24, 6.46, 24.57], [-0.0, 4.96, 7.16], [0.0, 1.75, 7.16], [2.36, 3.35, 7.52], [-7.11, 8.37, 9.66], [2.37, 5.05, 9.65], [4.74, 6.71, 9.47], [0.0, 5.03, 12.03], [0.0, 1.68, 12.03], [2.37, 3.35, 12.03], [-7.11, 8.38, 14.4], [2.37, 5.03, 14.4], [0.0, 0.0, 14.4], [0.0, 5.03, 16.77], [0.0, 1.68, 16.77], [-7.11, 10.06, 16.77], [-7.11, 8.38, 19.14], [2.37, 5.03, 19.14], [0.0, 0.0, 19.14], [0.06, 5.0, 21.31], [0.28, 1.67, 21.59], [2.44, 3.52, 21.39], [-5.82, 8.32, 25.8], [1.58, 3.87, 24.0], [-7.9, 7.87, 23.98], [-4.75, 4.96, 7.16], [0.0, 8.46, 7.16], [-2.38, 3.35, 7.52], [2.37, 8.37, 9.66], [-2.37, 5.05, 9.65], [-0.01, 6.71, 9.47], [-4.74, 5.03, 12.03], [0.0, 8.38, 12.03], [-2.37, 3.35, 12.03], [2.37, 8.38, 14.4], [-2.37, 5.03, 14.4], [0.0, 6.71, 14.4], [-4.74, 5.03, 16.77], [0.0, 8.38, 16.77], [-2.37, 3.35, 16.77], [-2.37, 1.68, 19.14], [-2.37, 5.03, 19.14], [0.0, 6.71, 19.14], [-2.87, 5.09, 22.68], [-0.1, 8.61, 21.46], [-2.18, 2.81, 21.6], [2.22, 7.46, 23.54], [-1.39, 5.82, 25.83], [-0.35, 6.45, 23.48], [-1.76, 5.69, 48.88], [-1.71, 7.94, 48.41], [-5.5, 8.07, 46.89], [-3.15, 6.36, 46.95], [-3.15, 8.87, 46.83], [-5.44, 5.62, 46.96], [0.38, 8.9, 45.01], [-4.35, 4.68, 45.01], [-1.91, 7.97, 44.95], [-2.02, 5.52, 44.95], [-3.16, 11.39, 43.04], [-0.8, 9.73, 43.04], [-5.55, 5.47, 43.04], [-3.11, 8.92, 43.04], [-1.99, 5.55, 41.12], [-1.94, 8.02, 41.09], [-4.31, 4.67, 41.09], [0.38, 8.9, 41.05], [-5.54, 8.04, 39.14], [-3.17, 6.37, 39.14], [-3.18, 8.82, 39.14], [-5.48, 5.56, 39.14], [0.38, 8.9, 37.22], [-4.31, 4.67, 37.19], [-1.94, 8.02, 37.19], [-1.99, 5.54, 37.16], [-3.16, 11.39, 35.24], [-0.8, 9.73, 35.24], [-5.55, 5.47, 35.24], [-3.11, 8.92, 35.24], [-1.99, 5.55, 33.32], [-1.94, 8.02, 33.29], [-4.31, 4.67, 33.29], [0.38, 8.9, 33.26], [-5.54, 8.04, 31.35], [-3.17, 6.37, 31.34], [-3.18, 8.82, 31.34], [-5.48, 5.56, 31.34], [0.51, 8.92, 29.43], [-4.29, 4.65, 29.47], [-1.81, 8.01, 29.44], [-1.96, 5.53, 29.37], [-3.26, 11.21, 27.58], [-0.7, 9.83, 27.49], [-5.76, 5.53, 27.73], [-2.92, 8.81, 27.44], [-4.59, 5.13, 25.75], [0.65, 9.52, 25.5], [-6.5, 9.04, 48.88], [3.03, 4.59, 48.41], [-0.76, 4.71, 46.89], [1.59, 3.01, 46.95], [1.59, 5.52, 46.83], [-0.7, 2.26, 46.96], [-4.36, 12.25, 45.01], [0.39, 1.33, 45.01], [2.83, 4.61, 44.95], [-6.77, 8.87, 44.95], [1.58, 8.04, 43.04], [3.95, 6.37, 43.04], [-0.8, 2.12, 43.04], [1.63, 5.56, 43.04], [-6.73, 8.9, 41.12], [2.8, 4.67, 41.09], [0.43, 1.31, 41.09], [-4.36, 12.25, 41.05], [-0.79, 4.69, 39.14], [1.58, 3.02, 39.14], [1.57, 5.47, 39.14], [-0.74, 2.21, 39.14], [-4.36, 12.25, 37.22], [0.43, 1.32, 37.19], [2.8, 4.67, 37.19], [-6.73, 8.9, 37.16], [1.58, 8.04, 35.24], [3.95, 6.37, 35.24], [-0.8, 2.12, 35.24], [1.63, 5.56, 35.24], [-6.73, 8.9, 33.32], [2.8, 4.67, 33.29], [0.43, 1.31, 33.29], [-4.36, 12.25, 33.26], [-0.79, 4.69, 31.35], [1.58, 3.02, 31.34], [1.57, 5.47, 31.34], [-0.74, 2.21, 31.34], [-4.46, 12.23, 29.45], [0.42, 1.3, 29.31], [2.71, 4.69, 29.38], [-6.75, 8.9, 29.35], [1.74, 8.2, 27.38], [3.9, 6.22, 27.38], [-0.55, 1.94, 27.09], [1.55, 5.7, 27.47], [0.5, 0.67, 25.31], [-4.55, 11.73, 25.52]], "largest_force_eV_per_A": 0.024}, "notes_on_the_results": {"warnings": ["The slab of Rb₂O carries a field, by which its levels are put 0.19 eV higher at the interface than in its middle. The values are less sure for that.", "The slab of Cu₃NbSe₄ carries a field, by which its levels are put 0.13 eV lower at the interface than in its middle. The values are less sure for that.", "Cu₃NbSe₄'s bare levels, and so the dipole, are those of its partly filled plane, and may be far from a real surface's. So may the line-up, where the crystals hardly bond.", "The joined cell has rearranged, moving an atom of Rb in Rb₂O by 2.3 Å, and another search could end elsewhere.", "Alone, the slab of Cu₃NbSe₄ has rearranged, moving an atom of Cu by 3.8 Å. Its bare levels are that slab's, and the work is measured against it.", "The joined cell is the search's own, and wasn't started again from the lower bare film, so it may not be the lowest. A lower one would have a higher work, and could have another line-up and dipole.", "The comparison with measurements had each search's own bare slabs and joined cell, so it doesn't test a work that is found this way."]}, "run_times": ["structure search with the learned potential PET-MAD and D3 (168 atoms): 438 s on 16 vCPUs (AMD EPYC).", "r²SCAN+rVV10 potentials and edges of a bulk crystal in our DFT code, 2 runs (3 to 8 atoms): 6 to 9 s each on 16 vCPUs (AMD EPYC, Intel Xeon).", "HSE06 band edges of a bulk crystal in our DFT code, 2 runs (3 to 8 atoms): 5 to 23 s each on 16 vCPUs (AMD EPYC).", "r²SCAN+rVV10 relaxation of a slab in our DFT code, 3 runs (72 to 168 atoms): 40 to 1,440 s each on 16 vCPUs (AMD EPYC).", "r²SCAN+rVV10 single point of a slab in our DFT code, 3 runs (72 to 168 atoms): 102 to 723 s each on 16 vCPUs (AMD EPYC, Intel Xeon).", "r²SCAN+rVV10 relaxation of the film that starts from the table's slab in our DFT code (96 atoms): 255 s on 16 vCPUs (Intel Xeon).", "r²SCAN+rVV10 single point of the film that starts from the table's slab in our DFT code (96 atoms): 130 s on 16 vCPUs (Intel Xeon).", "HSE06 band edges of Rb₂O, at listed points and over the zone, in our DFT code (3 atoms): 11 s on 16 vCPUs (AMD EPYC).", "HSE06 band edges of Cu₃NbSe₄, at listed points and over the zone, in our DFT code (8 atoms): 19 s on 16 vCPUs (AMD EPYC)."]}